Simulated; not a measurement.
{"formula": "Y4Ge3S12", "space_group": "R3c", "property": "band gap", "method": {"name": "HSE06, without phonons or spin–orbit coupling, but for the values that name the coupling", "program": "dft", "known_error": "In our tests on 150 semiconductors to which it gave 1 to 4 eV, HSE06 missed the measured gap by 0.3 eV on average, and was up to about 1 eV too narrow in ionic ones."}, "notes": ["HSE06's band edges were sought on its k-mesh, at points where the ground state's bands lie at or near their edges, and where its own levels pointed to a narrower gap. So a place that symmetry doesn't fix is usually taken from those bands, and is only rough.", "Coordinates of k are in the reciprocal axes of the conventional cell."], "values": {"band_gap_eV": 2.95, "gap_type": "indirect", "valence_top_at": "Γ", "conduction_bottom_at": "near k = (0, 0.67, 0.05)", "least_direct_gap_eV": 3.01, "least_direct_gap_at": "Γ", "band_gap_with_spin_orbit_eV": 2.92}, "structure": {"cell": {"a": 19.19, "c": 7.752}, "sites": [["Y", "6a", 0, 0, 0], ["Y", "18b", 0.0091, 0.2365, 0.2221], ["Ge", "18b", 0.1469, 0.4684, 0.3363], ["S", "18b", 0.0635, 0.3921, 0.5418], ["S", "18b", 0.0901, 0.204, 0.5092], ["S", "18b", 0.1221, 0.0566, 0.2493], ["S", "18b", 0.1494, 0.3791, 0.1628]], "relaxed_in": "r²SCAN", "starting_structure": "a guess, made by putting other elements into another crystal's structure, and relaxing or resizing it with learned potentials"}, "ground_state": {"method": "r²SCAN", "program": "dft", "energy_above_hull_meV_per_atom": 20, "band_gap_eV": 2.36, "magnetic_order": "none"}, "notes_on_the_results": {"notes": ["At their nearest, the two edges' k-points lie 0.25 Å⁻¹ apart.", "The gap with spin–orbit coupling is HSE06's, less the 0.03 eV that the coupling takes from the gap in r²SCAN on this structure."]}, "run_times": {"this_property": ["HSE06 single point with band energies (38 atoms, 3×3×3 k-mesh, bands at 5 k-points): 1.9 min on 32 vCPUs (AMD EPYC).", "r²SCAN+SOC single point with band energies (38 atoms, 3×3×3 k-mesh, with a search for the band edges over many further k-points): 3.0 min on 16 vCPUs (AMD EPYC).", "Together these used 1.8 vCPU-hours.", "Of these, the runs added for a study of the band edges with spin–orbit coupling (methods run: r²SCAN+SOC) used 47 vCPU-minutes.", "A calculation may also rest on runs that weren't added for it."]}}